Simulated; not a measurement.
{"formula": "Ta4RhPt3", "space_group": "C2/m", "property": "Bader charges", "method": {"name": "r²SCAN, with Bader's analysis of the density", "program": "our DFT code", "known_error": "In our tests on over 100 crystals, our DFT code's and VASP's mean charges of an element differed by 0.01 e in the median, and by about 0.3 e at most, in perchlorates, where our DFT code's match a calculation with all the electrons."}, "notes": ["Sites are numbered by element in the order of the structure's list, and are given only where an element's atoms differ by 0.05 e or more.", "A Bader charge is not an oxidation state: in a salt it's usually smaller, and in an alloy it also counts how the atoms share the space.", "Our own script averages the atoms' charges, and gives any maximum of the density on a bond between two like atoms of a non-metal or metalloid to those atoms.", "Electrons between the atoms, as in an electride, count as an atom's unless the density has a maximum there.", "The values leave out spin–orbit coupling."], "structure": {"cell": {"a": 9.021, "b": 3.974, "c": 7.944, "beta": 116.14}, "sites": [["Ta", "4i", 0.2483, 0, 0.3727], ["Ta", "4i", 0.2519, 0, 0.8772], ["Rh", "2a", 0, 0, 0], ["Pt", "2c", 0, 0, 0.5], ["Pt", "4i", 0.5004, 0, 0.2502]], "relaxed_in": "r²SCAN", "starting_structure": "a guess, made by putting other elements into another crystal's structure, and relaxing or resizing it with learned potentials"}, "values": {"mean_charges_e": {"Ta": 1.15, "Rh": -0.82, "Pt": -1.26}, "charges_of_unlike_sites_e": {"Pt1": -1.2, "Pt2": -1.28}, "mean_basin_volumes_Å3": {"Ta": 13.5, "Rh": 16.7, "Pt": 19.0}}, "ground_state": {"method": "r²SCAN", "program": "our DFT code", "energy_above_hull_meV_per_atom": 0, "magnetic_order": "none"}, "run_times": {"this_property": ["Our DFT code, r²SCAN single point with Bader charges (8 atoms, 800 k-points): 15 s on 16 vCPUs (AMD EPYC)."]}}